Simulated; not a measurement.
{"material": "P4mm BaTiO₃(100) on Pmna PdP₂O₆(210)", "family": "junctions of semiconductors and insulators", "design": {"substrate": "PdP2O6", "film": "BaTiO3", "fit": 1}, "method": "One abrupt interface between two stoichiometric slabs in vacuum, at 0 K, with the film strained to the substrate. Indices are on the axes of each space group's standard setting. Each crystal was relaxed beforehand in r²SCAN+rVV10 in VASP. The learned potential PET-MAD ranked its faces and endings, and with D3 chose the arrangement, and but for magnetic metals and some other magnets set the film's thinning and inner displacements and each slab's far face, which DFT holds as they are. r²SCAN+rVV10 in our DFT code (PAW, 480 eV, dipole correction) relaxed up to 6 Å on each side of the interface, and the same atoms of each slab alone, for up to three pairs of endings. The values are those of the pair with the highest work of separation less the cost of its two cuts, which is the potential's less what the bare slabs gain in DFT. Band edges are those of the unstrained bulk crystals in HSE06, plus any spin–orbit shift from r²SCAN in VASP, lined up by the atoms' potentials in each slab's middle, and followed to the interface along any field there.", "check_against_measurements": {"summary": "The valence offsets were compared with published measurements on 103 pairs, whatever face was measured, and the conduction offsets on 40, many of them derived from measured gaps. They were 0.91 and 0.93 eV off (root mean square). Half of the valence offsets were within 0.38 eV, but 19 missed by over 1 eV, and the worst by 3.9 eV. Sorted afterwards, those with a face that is said to be made neutral by a partly filled plane, or with a warning of a field, did no better than predicting no change, and those with a gap of over 6 eV were about 1.2 eV off. The work and the dipole are unchecked. About a fifth of the library was added after this comparison: most of its magnets, ordered alloys and semimetals, every crystal of over 24 atoms, and those with Pr, Nd or a noble gas.", "properties": {"valence offset": {"bar": "missed, with a mean error in a change of 0.92 eV, against a bar of 0.35 and 1.76 for predicting no change", "least_change_taken_as_resolved": "0.95 eV"}, "conduction offset": {"bar": "missed, with a mean error in a change of 0.70 eV, against a bar of 0.35 and 1.42 for predicting no change", "least_change_taken_as_resolved": "0.95 eV"}}}, "warnings": ["Nothing tests how far the two crystals would react in time, or whether this interface could be grown. Other faces, endings or oxygen contents can give very different values."], "caution": "Some of these results are doubtful; see the notes after them.", "substrate": {"formula": "PdP2O6", "space_group": "Pmna", "lattice_lengths_A": [12.543, 4.456, 4.148], "face": "(210)", "cells_in_the_ending": 1, "outer_planes_before_relaxing": "O₂, P₂O₂ at 1.3 Å, Pd₂O₄ at 1.9 Å, P₂O₂ at 2.4 Å", "on_the_relaxed_bare_face": "each element's outermost atom lies at a depth of 0.0 Å for O, 1.3 Å for P and 1.9 Å for Pd", "hse06_gap_eV": 3.95, "r2scan_rvv10_gap_without_spin_orbit_coupling_eV": 2.23, "spin_orbit_coupling_included": true, "bare_ionisation_energy_eV": 9.08, "bare_electron_affinity_eV": 5.13}, "film": {"formula": "BaTiO3", "space_group": "P4mm", "lattice_lengths_A": [3.976, 3.976, 4.038], "face": "(100)", "cells_in_the_ending": 1, "outer_planes_before_relaxing": "BaO, TiO₂ at 2.0 Å", "on_the_relaxed_bare_face": "each element's outermost atom lies at a depth of 0.0 Å for O, 0.0 Å for Ba and 1.9 Å for Ti", "note": "The lattice lengths are the unstrained crystal's, and the bare levels the strained film's.", "hse06_gap_eV": 3.28, "r2scan_rvv10_gap_without_spin_orbit_coupling_eV": 2.21, "spin_orbit_coupling_included": true, "bare_ionisation_energy_eV": 3.83, "bare_electron_affinity_eV": 0.55}, "fit": "4 cells of BaTiO₃(100) on 1 of PdP₂O₆(210), with [001] along [001], in 63.8 Å² and 190 atoms; the film is strained by +2.7% and −3.3% in the plane and +1.0% along its normal", "values": {"valence_offset_eV": 1.57, "conduction_offset_eV": 0.9, "work_of_separation_J_per_m2": 0.76, "shortest_distance_across_A": 2.74, "interface_dipole_eV": -3.68, "alignment": "staggered (type II), with the lower conduction edge in PdP₂O₆ and the higher valence edge in BaTiO₃"}, "standard_errors": {"valence_offset_eV": 0.08, "conduction_offset_eV": 0.08, "interface_dipole_eV": 0.08}, "definitions": {"valence_offset_eV": "The film's valence edge less the substrate's.", "conduction_offset_eV": "The film's conduction edge less the substrate's.", "work_of_separation_J_per_m2": "The energy to part the interface into two relaxed slabs, with the film still strained.", "shortest_distance_across_A": "The shortest distance between an atom of the substrate and one of the film.", "interface_dipole_eV": "How far joining raises the film's levels against the substrate's, from where a common vacuum level puts them.", "standard_errors": "Rough allowances for tied endings, a field in a slab, charge in r²SCAN's bands or a semimetal's gap on the k-mesh. They aren't statistical, and leave out the method's own error."}, "search": ["the learned potential PET-MAD, with D3's dispersion, relaxed 32 placings of 2 pairs of endings, and has a work of separation of 1.17 J/m² for this one", "PdP₂O₆ ends, before relaxing and in one cell of its face, in O₂, P₂O₂ at 1.3 Å, Pd₂O₄ at 1.9 Å, P₂O₂ at 2.4 Å", "BaTiO₃ ends, before relaxing and in one cell of its face, in BaO, TiO₂ at 2.0 Å"], "other_endings": ["in the same DFT with BaTiO₃ ending in TiO₂, BaO at 2.0 Å, which ranks 0.07 J/m² behind: valence offset +1.15 eV, conduction offset +0.48 eV, dipole −0.48 eV and work of separation 0.69 J/m², with a bare ionisation energy of 7.45 eV for BaTiO₃ and Ti–O nearest across (its joined cell's furthest atom, of O, moved 0.47 Å; less sure, for a field in a slab, next to no gap in the joined cell and states deep in a bare slab's gap)"], "bonding": "shortest distance across 2.74 Å (Ba–O, the film's atom first); contacts within 1.17 times their covalent radii and 0.7 Å of both atoms' shortest: Ba–O 6.3 per nm² at 2.74–2.82 Å", "structure": {"cell_A": [[4.148, 0.0, 0.0], [0.0, 15.387, 0.0], [0.0, 0.0, 51.84]], "symbols": "O O O O P P O O Pd Pd O O P P O O O O O O O O P P O O Pd Pd O O P P O O O O O O O O P P O O Pd Pd O O P P O O O O O O O O P P O O Pd Pd O O P P O O O O O O O O P P O O Pd Pd O O P P O O O O Ti O O Ba O Ti O O Ba O Ti O O Ba O Ti O O Ba O Ti O O Ba O Ti O O Ba O Ti O O Ba O Ti O O Ba O Ti O O Ba O Ti O O Ba O Ti O O Ba O Ti O O Ba O Ti O O Ba O Ti O O Ba O Ti O O Ba O Ti O O Ba O Ti O O Ba O Ti O O Ba O Ti O O Ba O Ti O O Ba O", "substrate_atoms": 90, "positions_from_the_learned_potential_A": [[3.64, 0.17, 6.76], [2.58, 7.86, 6.76], [1.21, 1.7, 7.93], [0.87, 9.4, 7.94], [0.17, 0.47, 8.01], [1.91, 8.16, 8.02], [0.95, 14.75, 8.73], [1.13, 7.06, 8.74], [0.11, 12.96, 8.62], [1.98, 5.27, 8.61], [3.36, 11.15, 8.55], [2.87, 3.46, 8.53], [4.01, 9.88, 9.06], [2.22, 2.19, 9.05], [2.92, 8.75, 9.16], [3.31, 1.06, 9.16], [3.36, 13.36, 10.39], [2.87, 5.66, 10.39], [0.62, 9.95, 10.35], [1.46, 2.27, 10.35], [1.03, 14.58, 11.66], [1.04, 6.88, 11.66], [0.0, 13.37, 11.66], [2.07, 5.68, 11.66], [0.77, 12.16, 12.09], [1.3, 4.47, 12.09], [4.11, 10.34, 12.19], [2.12, 2.65, 12.19], [3.38, 8.48, 12.37], [2.84, 0.79, 12.37], [0.0, 7.28, 12.8], [2.07, 14.97, 12.8], [3.11, 6.07, 12.81], [3.11, 13.76, 12.81], [3.38, 10.8, 14.02], [2.84, 3.11, 14.02], [0.77, 7.27, 14.08], [1.31, 14.96, 14.08], [1.04, 12.0, 15.29], [1.04, 4.3, 15.29], [0.0, 10.79, 15.3], [2.07, 3.1, 15.3], [0.77, 9.58, 15.73], [1.31, 1.89, 15.73], [0.0, 7.74, 15.87], [2.07, 0.05, 15.87], [3.38, 5.9, 16.0], [2.84, 13.6, 16.0], [0.0, 4.7, 16.43], [2.07, 12.39, 16.43], [3.11, 3.49, 16.44], [3.11, 11.18, 16.44], [3.38, 8.22, 17.65], [2.84, 0.53, 17.65], [0.77, 4.69, 17.72], [1.31, 12.38, 17.72], [1.04, 9.42, 18.93], [1.04, 1.72, 18.93], [0.0, 8.21, 18.93], [2.07, 0.52, 18.93], [0.77, 7.0, 19.38], [1.31, 14.7, 19.38], [0.03, 5.15, 19.51], [2.05, 12.84, 19.52], [3.38, 3.32, 19.64], [2.85, 11.02, 19.63], [0.01, 2.12, 20.07], [2.07, 9.82, 20.07], [3.12, 0.91, 20.08], [3.11, 8.6, 20.08], [3.49, 5.54, 21.37], [2.73, 13.23, 21.37], [0.78, 2.14, 21.36], [1.3, 9.84, 21.36], [1.17, 6.85, 22.5], [0.91, 14.55, 22.51], [0.12, 5.66, 22.64], [1.97, 13.36, 22.64], [0.83, 4.49, 23.24], [1.26, 12.18, 23.25], [4.1, 2.66, 23.21], [2.14, 10.36, 23.21], [3.29, 0.83, 23.26], [2.94, 8.52, 23.26], [4.07, 15.02, 23.7], [2.15, 7.32, 23.69], [3.01, 13.82, 23.77], [3.22, 6.12, 23.76], [0.71, 15.05, 24.95], [1.37, 7.35, 24.94], [3.25, 11.07, 44.9], [0.86, 11.07, 44.97], [3.0, 9.15, 45.08], [1.1, 9.14, 43.09], [3.09, 11.07, 43.01], [3.26, 11.07, 40.99], [0.92, 11.07, 41.01], [3.03, 9.15, 41.01], [1.11, 9.14, 39.02], [3.1, 11.07, 39.02], [3.26, 11.05, 37.01], [0.93, 11.09, 37.01], [3.04, 9.16, 37.01], [1.11, 9.14, 35.0], [3.1, 11.07, 35.0], [3.26, 11.05, 32.99], [0.93, 11.09, 32.99], [3.04, 9.16, 32.99], [1.11, 9.15, 30.98], [3.1, 11.07, 31.07], [3.24, 11.08, 28.87], [0.95, 11.08, 28.93], [3.06, 9.16, 29.02], [1.12, 9.1, 26.99], [3.09, 11.07, 27.02], [3.25, 14.91, 44.9], [0.86, 14.92, 44.97], [3.0, 12.99, 45.08], [1.1, 12.99, 43.09], [3.09, 14.92, 43.01], [3.26, 14.91, 40.99], [0.92, 14.92, 41.01], [3.03, 12.99, 41.01], [1.11, 12.99, 39.02], [3.1, 14.92, 39.02], [3.26, 14.89, 37.01], [0.93, 14.93, 37.01], [3.04, 13.0, 37.01], [1.11, 12.99, 35.0], [3.1, 14.92, 35.0], [3.26, 14.89, 32.99], [0.93, 14.93, 32.99], [3.04, 13.0, 32.99], [1.1, 12.98, 30.97], [3.08, 14.92, 31.08], [3.23, 14.91, 28.95], [0.95, 14.91, 28.98], [3.04, 12.98, 29.03], [1.12, 13.04, 26.9], [3.03, 14.91, 27.14], [3.25, 3.37, 44.9], [0.86, 3.38, 44.97], [3.0, 1.45, 45.08], [1.1, 1.45, 43.09], [3.09, 3.38, 43.01], [3.26, 3.37, 40.99], [0.92, 3.38, 41.01], [3.03, 1.45, 41.01], [1.11, 1.45, 39.02], [3.1, 3.38, 39.02], [3.26, 3.35, 37.01], [0.93, 3.39, 37.01], [3.04, 1.46, 37.01], [1.11, 1.45, 35.0], [3.1, 3.38, 35.0], [3.26, 3.35, 32.99], [0.93, 3.39, 32.99], [3.04, 1.46, 32.99], [1.1, 1.46, 30.98], [3.1, 3.38, 31.07], [3.26, 3.38, 28.88], [0.96, 3.38, 28.93], [3.05, 1.47, 29.02], [1.15, 1.42, 26.99], [3.1, 3.38, 27.02], [3.25, 7.22, 44.9], [0.86, 7.22, 44.97], [3.0, 5.3, 45.08], [1.1, 5.3, 43.09], [3.09, 7.22, 43.01], [3.26, 7.22, 40.99], [0.92, 7.22, 41.01], [3.03, 5.3, 41.01], [1.11, 5.29, 39.02], [3.1, 7.23, 39.02], [3.26, 7.2, 37.01], [0.93, 7.24, 37.01], [3.04, 5.31, 37.01], [1.11, 5.29, 35.0], [3.1, 7.23, 35.0], [3.26, 7.2, 32.99], [0.93, 7.24, 32.99], [3.04, 5.31, 32.99], [1.11, 5.28, 30.98], [3.1, 7.23, 31.08], [3.26, 7.22, 28.94], [0.98, 7.22, 28.99], [3.05, 5.29, 29.02], [1.15, 5.35, 26.91], [3.16, 7.22, 27.13]], "relaxed_positions_A": [[3.64, 0.17, 6.76], [2.58, 7.86, 6.76], [1.21, 1.7, 7.93], [0.87, 9.4, 7.94], [0.17, 0.47, 8.01], [1.91, 8.16, 8.02], [0.95, 14.75, 8.73], [1.13, 7.06, 8.74], [0.11, 12.96, 8.62], [1.98, 5.27, 8.61], [3.36, 11.15, 8.55], [2.87, 3.46, 8.53], [4.01, 9.88, 9.06], [2.22, 2.19, 9.05], [2.92, 8.75, 9.16], [3.31, 1.06, 9.16], [3.36, 13.36, 10.39], [2.87, 5.66, 10.39], [0.62, 9.95, 10.35], [1.46, 2.27, 10.35], [1.03, 14.58, 11.66], [1.04, 6.88, 11.66], [0.0, 13.37, 11.66], [2.07, 5.68, 11.66], [0.77, 12.16, 12.09], [1.3, 4.47, 12.09], [4.11, 10.34, 12.19], [2.12, 2.65, 12.19], [3.38, 8.48, 12.37], [2.84, 0.79, 12.37], [0.0, 7.28, 12.8], [2.07, 14.97, 12.8], [3.11, 6.07, 12.81], [3.11, 13.76, 12.81], [3.38, 10.8, 14.02], [2.84, 3.11, 14.02], [0.77, 7.27, 14.08], [1.31, 14.96, 14.08], [1.04, 12.0, 15.29], [1.04, 4.3, 15.29], [0.0, 10.79, 15.3], [2.07, 3.1, 15.3], [0.77, 9.58, 15.73], [1.31, 1.89, 15.73], [0.0, 7.74, 15.87], [2.07, 0.05, 15.87], [3.38, 5.9, 16.0], [2.84, 13.6, 16.0], [0.0, 4.7, 16.43], [2.07, 12.39, 16.43], [3.11, 3.49, 16.44], [3.11, 11.18, 16.44], [3.38, 8.22, 17.65], [2.84, 0.53, 17.65], [0.77, 4.69, 17.72], [1.31, 12.38, 17.72], [1.04, 9.42, 18.93], [1.04, 1.72, 18.93], [0.0, 8.21, 18.93], [2.07, 0.52, 18.93], [0.77, 7.0, 19.37], [1.31, 14.69, 19.37], [0.02, 5.15, 19.51], [2.05, 12.84, 19.51], [3.38, 3.32, 19.62], [2.85, 11.02, 19.62], [0.0, 2.12, 20.07], [2.07, 9.82, 20.07], [3.11, 0.91, 20.08], [3.11, 8.6, 20.08], [3.47, 5.54, 21.34], [2.76, 13.24, 21.34], [0.78, 2.15, 21.35], [1.3, 9.85, 21.35], [1.14, 6.85, 22.48], [0.95, 14.55, 22.49], [0.09, 5.66, 22.62], [2.0, 13.36, 22.62], [0.81, 4.49, 23.22], [1.27, 12.18, 23.22], [4.12, 2.65, 23.2], [2.12, 10.34, 23.19], [3.32, 0.81, 23.26], [2.92, 8.51, 23.24], [4.11, 15.0, 23.69], [2.12, 7.31, 23.68], [3.05, 13.8, 23.74], [3.18, 6.11, 23.73], [0.75, 15.01, 24.94], [1.34, 7.33, 24.93], [3.26, 11.07, 44.9], [0.86, 11.07, 44.97], [3.0, 9.15, 45.08], [1.1, 9.15, 43.09], [3.09, 11.07, 43.01], [3.26, 11.07, 40.99], [0.92, 11.07, 41.0], [3.03, 9.15, 41.01], [1.11, 9.14, 39.02], [3.1, 11.07, 39.02], [3.26, 11.05, 37.01], [0.93, 11.09, 37.01], [3.05, 9.16, 37.01], [1.11, 9.14, 35.0], [3.1, 11.07, 35.0], [3.26, 11.05, 32.99], [0.93, 11.09, 32.99], [3.05, 9.16, 32.99], [1.1, 9.15, 30.98], [3.1, 11.07, 31.04], [3.25, 11.08, 28.88], [0.95, 11.08, 28.93], [3.06, 9.16, 29.01], [1.11, 9.11, 26.99], [3.09, 11.07, 27.01], [3.26, 14.92, 44.9], [0.86, 14.92, 44.97], [3.0, 12.99, 45.08], [1.1, 12.99, 43.09], [3.09, 14.92, 43.01], [3.26, 14.91, 40.99], [0.92, 14.92, 41.0], [3.03, 12.99, 41.01], [1.11, 12.99, 39.02], [3.1, 14.92, 39.02], [3.26, 14.89, 37.01], [0.93, 14.93, 37.01], [3.05, 13.0, 37.01], [1.11, 12.99, 35.0], [3.1, 14.92, 35.0], [3.26, 14.89, 32.99], [0.93, 14.93, 32.99], [3.05, 13.0, 32.99], [1.09, 12.98, 30.97], [3.09, 14.92, 31.06], [3.23, 14.91, 28.93], [0.95, 14.92, 28.97], [3.05, 12.98, 29.02], [1.12, 13.03, 26.92], [3.05, 14.91, 27.12], [3.26, 3.38, 44.9], [0.86, 3.38, 44.97], [3.0, 1.45, 45.08], [1.1, 1.45, 43.09], [3.09, 3.38, 43.01], [3.26, 3.37, 40.99], [0.92, 3.38, 41.0], [3.03, 1.45, 41.01], [1.11, 1.45, 39.02], [3.1, 3.38, 39.02], [3.26, 3.35, 37.01], [0.93, 3.39, 37.01], [3.05, 1.46, 37.01], [1.11, 1.45, 35.0], [3.1, 3.38, 35.0], [3.26, 3.35, 32.99], [0.93, 3.39, 32.99], [3.05, 1.46, 32.99], [1.09, 1.46, 30.98], [3.1, 3.38, 31.04], [3.26, 3.38, 28.87], [0.96, 3.38, 28.93], [3.06, 1.47, 29.01], [1.13, 1.42, 26.98], [3.11, 3.38, 27.01], [3.26, 7.22, 44.9], [0.86, 7.22, 44.97], [3.0, 5.3, 45.08], [1.1, 5.3, 43.09], [3.09, 7.22, 43.01], [3.26, 7.22, 40.99], [0.92, 7.22, 41.0], [3.03, 5.3, 41.01], [1.11, 5.29, 39.02], [3.1, 7.23, 39.02], [3.26, 7.2, 37.01], [0.93, 7.24, 37.01], [3.05, 5.31, 37.01], [1.11, 5.29, 35.0], [3.1, 7.23, 35.0], [3.26, 7.2, 32.99], [0.93, 7.24, 32.99], [3.05, 5.31, 32.99], [1.1, 5.29, 30.98], [3.1, 7.23, 31.06], [3.26, 7.22, 28.94], [0.98, 7.22, 28.98], [3.06, 5.29, 29.02], [1.14, 5.35, 26.92], [3.15, 7.21, 27.12]], "largest_force_eV_per_A": 0.033}, "notes_on_the_results": {"warnings": ["The slab of PdP₂O₆ carries a field, by which its levels are put 0.14 eV lower at the interface than in its middle. The values are less sure for that.", "Alone, the slab of PdP₂O₆ has states deep in its gap, as a face that isn't fully reconstructed does. Its bare levels, the dipole and the work may therefore be far from a real surface's, and so may the line-up where the crystals hardly bond.", "The slab of BaTiO₃ carries a field, by which its levels are put 0.50 eV higher at the interface than in its middle. The values are less sure for that.", "In the slab of BaTiO₃, the elements' potentials have shifted from the bulk's by amounts that differ by 0.35 eV, and their mean places its edges.", "The joined cell has next to no gap in r²SCAN, so the offsets depend on how the states there are filled."]}, "run_times": ["structure search with the learned potential PET-MAD and D3 (190 atoms): 844 s on 16 vCPUs (AMD EPYC).", "r²SCAN+rVV10 potentials and edges of a bulk crystal in our DFT code, 2 runs (5 to 18 atoms): 7 to 9 s each on 16 vCPUs (AMD EPYC, Intel Xeon).", "HSE06 band edges of a bulk crystal in our DFT code, 2 runs (5 to 18 atoms): 14 to 20 s each on 16 vCPUs (Intel Xeon).", "r²SCAN+rVV10 relaxation of a slab in our DFT code, 5 runs (90 to 190 atoms): 61 to 2,053 s each on 16 vCPUs (AMD EPYC, Intel Xeon).", "r²SCAN+rVV10 single point of a slab in our DFT code, 5 runs (90 to 190 atoms): 31 to 556 s each on 16 vCPUs (AMD EPYC, Intel Xeon)."]}